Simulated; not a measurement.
{"material": "amorphous Si₄₈Y₂₇Mg₂₅ oxide", "family": "silicate, aluminate and oxynitride glasses", "design": {"Al": 0, "Mg": 25, "Sr": 0, "La": 0, "Y": 27, "Sc": 0, "Ta": 0, "Ti": 0, "nitrogen": 0}, "nominal_atomic_percent": {"Si": 18.36, "Y": 10.32, "Mg": 9.56, "O": 61.76}, "method": "One small cell of this glass, which a learned potential quenched from the melt. r²SCAN in the DFT code relaxed the atoms without spin, in a cell whose volume the potential had set, and HSE06 was run on the result. A gap lies between a cell's highest filled and lowest empty levels at Γ, so tail and defect states count. The formation energy is from the elements' crystals and O₂ and N₂ molecules, with no correction. The quench is many orders of magnitude faster than any real melt's, and the glass has no hydrogen or pores, so a deposited film may be denser or lighter. This composition may crystallise or unmix when it is really melted.", "check_against_measurements": "None of these values has been checked against measurements.", "atoms_in_the_cell": {"Mg": 8, "O": 50, "Si": 15, "Y": 8}, "shows_crystalline_order": false, "formation_energy_ev_per_atom": -3.174, "r2scan_gap_ev": 4.695, "hse06_gap_ev": 5.807, "relaxation": {"converged": true, "steps": 5, "energy_change_ev": -0.084, "largest_force_left_ev_per_angstrom": 0.043}, "structure_from_the_learned_potential": {"cubic_cell_side_angstrom": 10.169, "positions_angstrom": {"Mg": [[3.317, 10.148, 5.118], [8.222, 0.543, 4.064], [10.115, 0.028, 6.304], [6.954, 1.373, 0.542], [5.247, 7.981, 7.141], [10.007, 6.81, 0.754], [7.316, 8.12, 9.509], [6.061, 2.183, 6.168]], "O": [[1.989, 10.053, 6.57], [1.747, 8.422, 8.606], [9.428, 3.745, 7.823], [4.075, 4.181, 5.031], [5.481, 1.747, 1.789], [4.963, 9.066, 5.498], [9.641, 3.727, 3.738], [0.685, 4.854, 1.282], [5.253, 7.729, 9.634], [8.865, 8.627, 0.462], [1.467, 7.758, 1.623], [9.974, 1.111, 8.107], [2.804, 5.54, 0.075], [8.717, 6.371, 6.051], [4.69, 6.387, 6.114], [6.24, 9.594, 3.207], [7.597, 1.813, 7.186], [5.607, 5.74, 1.46], [8.401, 0.85, 1.886], [8.402, 9.47, 5.537], [2.742, 3.694, 7.32], [0.437, 6.814, 3.913], [4.636, 7.467, 3.43], [8.341, 6.311, 1.935], [4.091, 1.768, 6.041], [0.471, 0.378, 0.55], [9.788, 8.349, 7.08], [6.369, 4.953, 4.281], [1.648, 6.431, 6.842], [0.008, 6.424, 8.882], [9.953, 9.267, 2.843], [1.834, 2.968, 4.966], [9.857, 1.374, 4.897], [7.059, 7.58, 4.763], [2.982, 5.532, 2.73], [0.931, 2.769, 9.892], [3.864, 9.551, 0.714], [4.162, 9.457, 8.158], [6.433, 1.753, 4.24], [2.313, 0.79, 9.045], [0.985, 1.986, 2.66], [6.329, 10.031, 9.694], [6.194, 4.241, 6.787], [8.33, 2.325, 9.73], [7.371, 3.949, 1.55], [3.898, 0.802, 3.442], [2.162, 8.665, 4.103], [3.186, 3.355, 1.524], [7.198, 7.804, 7.495], [7.489, 6.003, 9.75]], "Si": [[5.502, 0.906, 3.201], [4.902, 9.317, 9.671], [2.543, 9.706, 8.017], [0.738, 7.401, 7.77], [8.199, 7.985, 6.159], [7.178, 5.525, 1.099], [3.153, 3.058, 5.928], [0.809, 1.267, 9.387], [5.423, 5.035, 5.606], [5.71, 8.358, 4.231], [0.509, 2.512, 4.136], [0.965, 8.141, 3.13], [8.729, 2.292, 8.157], [2.316, 4.759, 1.443], [9.404, 9.812, 1.39]], "Y": [[8.649, 5.674, 3.994], [9.494, 3.072, 1.438], [7.936, 5.337, 7.769], [2.784, 1.223, 1.59], [2.737, 6.539, 4.788], [1.426, 4.622, 8.631], [5.183, 3.945, 2.632], [3.846, 7.226, 1.317]]}}, "structure_relaxed_by_dft": {"cubic_cell_side_angstrom": 10.169, "positions_angstrom": {"Mg": [[3.306, 0.0, 5.137], [8.215, 0.51, 4.048], [10.088, 0.018, 6.33], [6.961, 1.379, 0.541], [5.232, 7.96, 7.13], [10.025, 6.816, 0.744], [7.32, 8.12, 9.486], [6.069, 2.173, 6.175]], "O": [[1.98, 10.011, 6.577], [1.74, 8.42, 8.628], [9.434, 3.745, 7.826], [4.11, 4.137, 4.99], [5.491, 1.748, 1.787], [4.912, 9.044, 5.498], [9.652, 3.692, 3.757], [0.675, 4.842, 1.335], [5.261, 7.743, 9.639], [8.862, 8.642, 0.438], [1.47, 7.763, 1.611], [9.991, 1.135, 8.108], [2.79, 5.524, 0.092], [8.722, 6.379, 6.032], [4.685, 6.36, 6.102], [6.232, 9.605, 3.23], [7.606, 1.796, 7.194], [5.622, 5.752, 1.46], [8.392, 0.845, 1.893], [8.393, 9.461, 5.539], [2.777, 3.711, 7.284], [0.444, 6.811, 3.887], [4.609, 7.499, 3.415], [8.343, 6.354, 1.929], [4.108, 1.746, 6.053], [0.45, 0.409, 0.554], [9.758, 8.349, 7.118], [6.376, 4.975, 4.266], [1.641, 6.464, 6.842], [0.032, 6.412, 8.895], [9.923, 9.251, 2.838], [1.851, 2.878, 4.973], [9.856, 1.333, 4.901], [7.02, 7.583, 4.79], [2.971, 5.563, 2.734], [0.959, 2.786, 9.904], [3.878, 9.563, 0.717], [4.155, 9.458, 8.159], [6.419, 1.769, 4.237], [2.312, 0.801, 9.044], [0.98, 1.952, 2.668], [6.325, 10.057, 9.671], [6.216, 4.234, 6.758], [8.34, 2.332, 9.734], [7.394, 3.971, 1.572], [3.898, 0.808, 3.451], [2.143, 8.69, 4.076], [3.171, 3.36, 1.572], [7.177, 7.784, 7.489], [7.493, 5.992, 9.743]], "Si": [[5.501, 0.917, 3.203], [4.907, 9.324, 9.67], [2.536, 9.701, 8.033], [0.723, 7.413, 7.786], [8.176, 7.979, 6.153], [7.195, 5.541, 1.101], [3.176, 3.043, 5.905], [0.81, 1.286, 9.392], [5.428, 5.021, 5.587], [5.695, 8.36, 4.236], [0.508, 2.474, 4.148], [0.958, 8.141, 3.108], [8.732, 2.294, 8.158], [2.305, 4.763, 1.464], [9.392, 9.813, 1.388]], "Y": [[8.653, 5.659, 3.979], [9.528, 3.056, 1.45], [7.94, 5.339, 7.748], [2.794, 1.23, 1.603], [2.752, 6.6, 4.775], [1.454, 4.634, 8.59], [5.204, 3.965, 2.642], [3.841, 7.232, 1.301]]}}, "run_times": ["a learned potential's quench at 7 K/ps in LAMMPS, 4 melts to a run, 4 runs (398 to 400 atoms): 3,096 to 3,629 s each on 4 vCPUs (AMD EPYC, Intel Xeon).", "a learned potential's quench of 6 small cells in LAMMPS (81 atoms): 223 s on 4 vCPUs (AMD EPYC).", "r²SCAN relaxation, 6 runs (76 to 81 atoms): 20 to 50 s each on 16 vCPUs (Intel Xeon).", "r²SCAN single point, 6 runs (76 to 81 atoms): 7 to 13 s each on 16 vCPUs (Intel Xeon).", "HSE06 single point, 6 runs (76 to 81 atoms): 16 to 30 s each on 16 vCPUs (Intel Xeon)."]}